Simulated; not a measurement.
{"formula": "HfV2Mo", "space_group": "Immm", "property": "Bader charges", "method": {"name": "r²SCAN, with Bader's analysis of the density", "program": "our DFT code", "known_error": "In our tests on over 100 crystals, our DFT code's and VASP's mean charges of an element differed by 0.01 e in the median, and by about 0.3 e at most, in perchlorates, where our DFT code's match a calculation with all the electrons."}, "notes": ["A Bader charge is not an oxidation state: in a salt it's usually smaller, and in an alloy it also counts how the atoms share the space.", "Our own script averages the atoms' charges, and gives any maximum of the density on a bond between two like atoms of a non-metal or metalloid to those atoms.", "Electrons between the atoms, as in an electride, count as an atom's unless the density has a maximum there.", "The values leave out spin–orbit coupling.", "The remaining notes are on the crystal's structure and ground state.", "r²SCAN can give a metal moments that are too large, or that the real one lacks, and can choose the wrong order."], "structure": {"cell": {"a": 3.2, "b": 4.633, "c": 8.861}, "sites": [["Hf", "2a", 0, 0, 0], ["V", "4j", 0.5, 0, 0.2716], ["Mo", "2c", 0.5, 0.5, 0]], "relaxed_in": "r²SCAN", "starting_structure": "a guess, made by putting other elements into a structure that a learned potential had relaxed, and scaling its cell"}, "values": {"mean_charges_e": {"Hf": 0.87, "V": 0.21, "Mo": -1.29}, "mean_basin_volumes_Å3": {"Hf": 15.7, "V": 14.3, "Mo": 21.3}}, "ground_state": {"method": "r²SCAN", "program": "our DFT code", "energy_above_hull_meV_per_atom": 148, "magnetic_order": "antiferromagnetic"}, "run_times": {"this_property": ["Our DFT code, r²SCAN single point with Bader charges (8 atoms, 672 k-points, spin-polarised): 48 s on 16 vCPUs (AMD EPYC)."]}}